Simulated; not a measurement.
{"material": "P6₃mc ZnO(10-10) on P4₃2₁2 ZnP₂(001)", "family": "junctions of semiconductors and insulators", "design": {"substrate": "ZnP2", "film": "ZnO", "fit": 1}, "method": "One abrupt interface between two stoichiometric slabs in vacuum, at 0 K, with the film strained to the substrate. Indices are on the axes of each space group's standard setting. Each crystal was relaxed beforehand in r²SCAN+rVV10 in VASP. The learned potential PET-MAD ranked its faces and endings, and with D3 chose the arrangement, and but for magnetic metals and some other magnets set the film's thinning and inner displacements and each slab's far face, which DFT holds as they are. r²SCAN+rVV10 in our DFT code (PAW, 480 eV, dipole correction) relaxed up to 6 Å on each side of the interface, and the same atoms of each slab alone, for up to three pairs of endings. The values are those of the pair with the highest work of separation less the cost of its two cuts, which is the potential's less what the bare slabs gain in DFT. Band edges are those of the unstrained bulk crystals in HSE06, plus any spin–orbit shift from r²SCAN in VASP, lined up by the atoms' potentials in each slab's middle, and followed to the interface along any field there.", "check_against_measurements": {"summary": "The valence offsets were compared with published measurements on 103 pairs, whatever face was measured, and the conduction offsets on 40, many of them derived from measured gaps. They were 0.91 and 0.93 eV off (root mean square). Half of the valence offsets were within 0.38 eV, but 19 missed by over 1 eV, and the worst by 3.9 eV. Sorted afterwards, those with a face that is said to be made neutral by a partly filled plane, or with a warning of a field, did no better than predicting no change, and those with a gap of over 6 eV were about 1.2 eV off. The work and the dipole are unchecked. About a fifth of the library was added after this comparison: most of its magnets, ordered alloys and semimetals, every crystal of over 24 atoms, and those with Pr, Nd or a noble gas.", "properties": {"valence offset": {"bar": "missed, with a mean error in a change of 0.92 eV, against a bar of 0.35 and 1.76 for predicting no change", "least_change_taken_as_resolved": "0.95 eV"}, "conduction offset": {"bar": "missed, with a mean error in a change of 0.70 eV, against a bar of 0.35 and 1.42 for predicting no change", "least_change_taken_as_resolved": "0.95 eV"}}}, "warnings": ["Nothing tests how far the two crystals would react in time, or whether this interface could be grown. Other faces, endings or oxygen contents can give very different values."], "substrate": {"formula": "ZnP2", "space_group": "P4_32_12", "lattice_lengths_A": [5.037, 5.037, 18.366], "face": "(001)", "cells_in_the_ending": 1, "outer_planes_before_relaxing": "ZnP, P₂ at 1.4 Å, ZnP at 2.7 Å", "on_the_relaxed_bare_face": "each element's outermost atom lies at a depth of 0.0 Å for P and 0.4 Å for Zn", "hse06_gap_eV": 2.12, "r2scan_rvv10_gap_without_spin_orbit_coupling_eV": 1.59, "spin_orbit_coupling_included": true, "bare_ionisation_energy_eV": 5.39, "bare_electron_affinity_eV": 3.26}, "film": {"formula": "ZnO", "space_group": "P6_3mc", "lattice_lengths_A": [3.232, 3.232, 5.202], "face": "(10-10)", "cells_in_the_ending": 1, "outer_planes_before_relaxing": "ZnO, ZnO at 0.9 Å, ZnO at 2.8 Å", "on_the_relaxed_bare_face": "each element's outermost atom lies at a depth of 0.0 Å for O and 0.3 Å for Zn", "note": "The lattice lengths are the unstrained crystal's, and the bare levels the strained film's.", "hse06_gap_eV": 2.52, "r2scan_rvv10_gap_without_spin_orbit_coupling_eV": 1.19, "spin_orbit_coupling_included": true, "bare_ionisation_energy_eV": 6.92, "bare_electron_affinity_eV": 4.39}, "fit": "3 cells of ZnO(10-10) on 2 of ZnP₂(001), with [0001] along [100], in 50.7 Å² and 144 atoms; the film is strained by +3.9% and −3.2% in the plane and −0.8% along its normal", "values": {"valence_offset_eV": -1.69, "conduction_offset_eV": -1.29, "work_of_separation_J_per_m2": 1.32, "shortest_distance_across_A": 1.99, "interface_dipole_eV": -0.16, "alignment": "staggered (type II), with the lower conduction edge in ZnO and the higher valence edge in ZnP₂"}, "standard_errors": {}, "definitions": {"valence_offset_eV": "The film's valence edge less the substrate's.", "conduction_offset_eV": "The film's conduction edge less the substrate's.", "work_of_separation_J_per_m2": "The energy to part the interface into two relaxed slabs, with the film still strained.", "shortest_distance_across_A": "The shortest distance between an atom of the substrate and one of the film.", "interface_dipole_eV": "How far joining raises the film's levels against the substrate's, from where a common vacuum level puts them."}, "search": ["the learned potential PET-MAD, with D3's dispersion, relaxed 32 placings, and has a work of separation of 1.39 J/m² for this one", "ZnP₂ ends, before relaxing and in one cell of its face, in ZnP, P₂ at 1.4 Å, ZnP at 2.7 Å", "ZnO ends, before relaxing and in one cell of its face, in ZnO, ZnO at 0.9 Å, ZnO at 2.8 Å"], "other_endings": [], "bonding": "shortest distance across 1.99 Å (O–Zn, the film's atom first); contacts within 1.17 times their covalent radii and 0.7 Å of both atoms' shortest: O–Zn 3.9 per nm² at 1.99–2.04 Å, Zn–P 3.9 per nm² at 2.33–2.41 Å", "structure": {"cell_A": [[5.037, 0.0, 0.0], [0.0, 10.073, 0.0], [0.0, 0.0, 51.84]], "symbols": "Zn P P P P Zn Zn P P P P Zn Zn P P P P Zn Zn P P P P Zn Zn P P P P Zn Zn P P P P Zn Zn P P P P Zn Zn P P P P Zn Zn O Zn O Zn O Zn O Zn O Zn O Zn O Zn O Zn O Zn O Zn O Zn O Zn O Zn O Zn O Zn O Zn O Zn O Zn O Zn O Zn O Zn O Zn O Zn O Zn O Zn O Zn O Zn O Zn O Zn O Zn O Zn O Zn O Zn O Zn O Zn O Zn O Zn O Zn O Zn O Zn O Zn O Zn O Zn O Zn O Zn O Zn O Zn O", "substrate_atoms": 48, "positions_from_the_learned_potential_A": [[2.03, 4.4, 7.0], [3.63, 1.01, 6.59], [2.63, 2.39, 7.94], [0.03, 0.04, 7.99], [0.97, 1.59, 9.19], [4.34, 3.27, 9.33], [1.74, 0.68, 11.19], [3.43, 4.04, 11.34], [5.0, 4.94, 12.53], [2.56, 2.42, 12.57], [4.12, 1.52, 13.76], [0.77, 3.2, 13.92], [3.2, 0.77, 15.78], [1.52, 4.12, 15.93], [2.42, 2.56, 17.13], [4.94, 5.0, 17.16], [4.04, 3.43, 18.37], [0.68, 1.74, 18.51], [3.26, 4.31, 20.4], [1.58, 1.0, 20.52], [0.03, 0.06, 21.71], [2.42, 2.6, 21.79], [0.82, 3.5, 22.96], [4.2, 1.75, 23.12], [2.03, 9.44, 7.0], [3.63, 6.05, 6.59], [2.63, 7.43, 7.94], [0.03, 5.07, 7.99], [0.97, 6.63, 9.19], [4.34, 8.3, 9.33], [1.74, 5.72, 11.19], [3.43, 9.07, 11.34], [5.0, 9.98, 12.53], [2.56, 7.46, 12.57], [4.12, 6.56, 13.76], [0.77, 8.24, 13.92], [3.2, 5.81, 15.78], [1.52, 9.16, 15.93], [2.42, 7.6, 17.13], [4.94, 10.03, 17.16], [4.06, 8.46, 18.34], [0.68, 6.76, 18.5], [3.28, 9.39, 20.33], [1.53, 5.94, 20.49], [4.99, 5.15, 21.77], [2.45, 7.61, 21.6], [1.02, 8.53, 22.85], [4.23, 7.06, 23.06], [4.44, 1.04, 44.97], [1.24, 1.04, 45.25], [1.76, 2.72, 44.5], [3.73, 2.72, 44.4], [4.29, 2.72, 42.47], [1.22, 2.72, 42.52], [1.75, 1.04, 41.66], [3.73, 1.04, 41.64], [4.28, 1.03, 39.76], [1.23, 1.04, 39.74], [1.77, 2.71, 38.86], [3.75, 2.72, 38.88], [4.28, 2.71, 36.98], [1.23, 2.71, 36.97], [1.77, 1.03, 36.08], [3.75, 1.04, 36.1], [4.28, 1.03, 34.2], [1.23, 1.04, 34.19], [1.77, 2.71, 33.31], [3.75, 2.72, 33.32], [4.28, 2.71, 31.42], [1.23, 2.71, 31.41], [1.77, 1.03, 30.53], [3.75, 1.04, 30.54], [4.29, 1.01, 28.65], [1.24, 1.03, 28.64], [1.79, 9.41, 27.85], [3.76, 9.42, 27.69], [4.31, 2.8, 25.93], [1.24, 2.72, 25.96], [1.9, 1.06, 25.36], [3.78, 1.09, 24.94], [4.44, 4.4, 44.97], [1.24, 4.4, 45.25], [1.76, 6.08, 44.5], [3.73, 6.08, 44.4], [4.29, 6.07, 42.47], [1.22, 6.07, 42.52], [1.75, 4.39, 41.66], [3.73, 4.4, 41.64], [4.28, 4.39, 39.76], [1.23, 4.39, 39.74], [1.77, 6.07, 38.86], [3.75, 6.07, 38.88], [4.28, 6.07, 36.98], [1.23, 6.07, 36.97], [1.77, 4.39, 36.08], [3.75, 4.39, 36.1], [4.28, 4.39, 34.2], [1.23, 4.39, 34.19], [1.77, 6.07, 33.31], [3.75, 6.07, 33.32], [4.28, 6.07, 31.42], [1.23, 6.07, 31.41], [1.77, 4.39, 30.53], [3.75, 4.39, 30.54], [4.28, 4.41, 28.66], [1.22, 4.43, 28.63], [1.79, 2.74, 27.86], [3.76, 2.7, 27.81], [4.3, 6.01, 25.88], [1.24, 6.09, 25.78], [1.82, 4.38, 24.9], [3.72, 4.39, 25.05], [4.44, 7.76, 44.97], [1.24, 7.76, 45.25], [1.76, 9.43, 44.5], [3.73, 9.43, 44.4], [4.29, 9.43, 42.47], [1.22, 9.43, 42.52], [1.75, 7.75, 41.66], [3.73, 7.75, 41.64], [4.28, 7.75, 39.76], [1.23, 7.75, 39.74], [1.77, 9.43, 38.86], [3.75, 9.43, 38.88], [4.28, 9.43, 36.98], [1.23, 9.43, 36.97], [1.77, 7.75, 36.08], [3.75, 7.75, 36.1], [4.28, 7.75, 34.2], [1.23, 7.75, 34.19], [1.77, 9.43, 33.31], [3.75, 9.43, 33.32], [4.28, 9.43, 31.42], [1.23, 9.43, 31.41], [1.77, 7.75, 30.53], [3.75, 7.75, 30.54], [4.28, 7.76, 28.65], [1.23, 7.73, 28.63], [1.77, 6.07, 27.71], [3.75, 6.09, 27.76], [4.29, 9.39, 25.77], [1.23, 9.45, 25.94], [1.79, 7.81, 25.04], [3.74, 7.67, 24.92]], "relaxed_positions_A": [[2.03, 4.4, 7.0], [3.63, 1.01, 6.59], [2.63, 2.39, 7.94], [0.03, 0.04, 7.99], [0.97, 1.59, 9.19], [4.34, 3.27, 9.33], [1.74, 0.68, 11.19], [3.43, 4.04, 11.34], [5.0, 4.94, 12.53], [2.56, 2.42, 12.57], [4.12, 1.52, 13.76], [0.77, 3.2, 13.92], [3.2, 0.77, 15.78], [1.52, 4.12, 15.93], [2.42, 2.56, 17.13], [4.94, 5.0, 17.16], [4.03, 3.43, 18.37], [0.68, 1.75, 18.51], [3.26, 4.32, 20.41], [1.58, 1.02, 20.54], [0.02, 0.07, 21.72], [2.42, 2.61, 21.82], [0.83, 3.52, 22.99], [4.21, 1.75, 23.14], [2.03, 9.44, 7.0], [3.63, 6.05, 6.59], [2.63, 7.43, 7.94], [0.03, 5.07, 7.99], [0.97, 6.63, 9.19], [4.34, 8.3, 9.33], [1.74, 5.72, 11.19], [3.43, 9.07, 11.34], [5.0, 9.98, 12.53], [2.56, 7.46, 12.57], [4.12, 6.56, 13.76], [0.77, 8.24, 13.92], [3.2, 5.81, 15.78], [1.52, 9.16, 15.93], [2.42, 7.6, 17.13], [4.94, 10.03, 17.16], [4.04, 8.47, 18.35], [0.68, 6.77, 18.5], [3.27, 9.41, 20.33], [1.52, 5.95, 20.51], [4.99, 5.16, 21.8], [2.46, 7.61, 21.62], [1.03, 8.56, 22.86], [4.24, 7.07, 23.08], [4.48, 1.04, 44.99], [1.28, 1.04, 45.27], [1.8, 2.72, 44.52], [3.77, 2.72, 44.42], [4.33, 2.72, 42.49], [1.26, 2.72, 42.54], [1.79, 1.04, 41.68], [3.77, 1.04, 41.67], [4.32, 1.04, 39.78], [1.27, 1.04, 39.77], [1.8, 2.71, 38.88], [3.79, 2.72, 38.9], [4.32, 2.72, 37.0], [1.27, 2.72, 36.99], [1.8, 1.03, 36.11], [3.79, 1.04, 36.12], [4.32, 1.04, 34.22], [1.27, 1.04, 34.21], [1.8, 2.71, 33.33], [3.79, 2.72, 33.34], [4.32, 2.72, 31.45], [1.27, 2.72, 31.43], [1.8, 1.03, 30.55], [3.79, 1.04, 30.56], [4.32, 1.01, 28.66], [1.26, 1.03, 28.67], [1.81, 9.41, 27.86], [3.79, 9.43, 27.72], [4.33, 2.79, 25.94], [1.26, 2.71, 25.98], [1.9, 1.06, 25.32], [3.8, 1.08, 24.97], [4.48, 4.4, 44.99], [1.28, 4.4, 45.27], [1.8, 6.08, 44.52], [3.77, 6.08, 44.42], [4.33, 6.08, 42.49], [1.26, 6.08, 42.54], [1.79, 4.4, 41.68], [3.77, 4.4, 41.67], [4.32, 4.39, 39.78], [1.27, 4.4, 39.77], [1.8, 6.07, 38.88], [3.79, 6.08, 38.9], [4.32, 6.07, 37.0], [1.27, 6.07, 36.99], [1.8, 4.39, 36.11], [3.79, 4.4, 36.12], [4.32, 4.39, 34.22], [1.27, 4.4, 34.21], [1.8, 6.07, 33.33], [3.79, 6.08, 33.34], [4.32, 6.07, 31.45], [1.27, 6.07, 31.43], [1.8, 4.39, 30.55], [3.79, 4.4, 30.56], [4.31, 4.41, 28.67], [1.26, 4.43, 28.66], [1.81, 2.74, 27.86], [3.78, 2.7, 27.84], [4.32, 6.02, 25.9], [1.27, 6.1, 25.8], [1.83, 4.39, 24.91], [3.73, 4.39, 25.11], [4.48, 7.76, 44.99], [1.28, 7.76, 45.27], [1.8, 9.44, 44.52], [3.77, 9.44, 44.42], [4.33, 9.43, 42.49], [1.26, 9.43, 42.54], [1.79, 7.75, 41.68], [3.77, 7.76, 41.67], [4.32, 7.75, 39.78], [1.27, 7.75, 39.77], [1.8, 9.43, 38.88], [3.79, 9.43, 38.9], [4.32, 9.43, 37.0], [1.27, 9.43, 36.99], [1.8, 7.75, 36.11], [3.79, 7.75, 36.12], [4.32, 7.75, 34.22], [1.27, 7.75, 34.21], [1.8, 9.43, 33.33], [3.79, 9.43, 33.34], [4.32, 9.43, 31.45], [1.27, 9.43, 31.43], [1.8, 7.75, 30.55], [3.79, 7.75, 30.56], [4.32, 7.76, 28.66], [1.26, 7.73, 28.65], [1.81, 6.07, 27.71], [3.78, 6.09, 27.8], [4.32, 9.39, 25.79], [1.25, 9.46, 25.97], [1.81, 7.82, 25.02], [3.75, 7.68, 24.96]], "largest_force_eV_per_A": 0.059}, "run_times": ["structure search with the learned potential PET-MAD and D3 (144 atoms): 278 s on 16 vCPUs (AMD EPYC).", "r²SCAN+rVV10 potentials and edges of a bulk crystal in our DFT code, 2 runs (4 to 24 atoms): 4 to 7 s each on 16 vCPUs (AMD EPYC).", "HSE06 band edges of a bulk crystal in our DFT code (24 atoms): 18 s on 60 vCPUs (AMD EPYC).", "HSE06 band edges of a bulk crystal in our DFT code (4 atoms): 13 s on 16 vCPUs (Intel Xeon).", "r²SCAN+rVV10 relaxation of a slab in our DFT code, 3 runs (48 to 144 atoms): 58 to 366 s each on 16 vCPUs (Intel Xeon).", "r²SCAN+rVV10 single point of a slab in our DFT code, 3 runs (48 to 144 atoms): 15 to 72 s each on 16 vCPUs (AMD EPYC)."]}